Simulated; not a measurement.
{"series": "added HX (3.0 per nm², or 4/3 for each (1×1) cell of the unreconstructed face), on bare monoclinic ZrO₂(-111)", "what_changes": "the halogen X", "about": "These values are gathered from the members' own records, and the series may have further members that aren't given here. A pair of members is compared in the methods that have both. The methods disagree on it if two put it in opposite orders, each by more than any stated margin, and it's otherwise too close to tell if one is within that margin. Signs are counted likewise. A percentage is null where the mean size is within the margin. Agreement between methods doesn't show that they're right.", "quantities": [{"quantity": "the mean energy of HX(g) → HX(surface, split or whole), in eV", "methods_and_checks": ["r²SCAN+rVV10, on the lowest structures that a search on learned potentials and DFT's relaxations found. A mean or a change counts from the starting surface. RPBE, rev-vdW-DF2 and HSE06 are single points on the r²SCAN+rVV10 structures and lattice, and of those only rev-vdW-DF2 has dispersion. The cell keeps the untreated lattice, so a modified layer can be strained. Energies have no zero-point, thermal or spin–orbit terms, and none is a barrier. These values haven't been checked against measurements."], "members": [{"member": "F", "note": "Back bonds broken in the cell: 2. Added atoms that lie beneath a neighbour, other than H on N, O or a halogen: 0. Still whole: 0 of the 4 HF. New bonds among the surface's own atoms: 1 Zr–O. Formed, and still on the surface: 1 H₂O (1 bonded to an atom of the surface).", "r²SCAN+rVV10": -2.02, "RPBE": -1.28, "rev-vdW-DF2": -1.79, "HSE06": -1.69}, {"member": "Cl", "note": "Back bonds broken in the cell: 2. Added atoms that lie beneath a neighbour, other than H on N, O or a halogen: 0. Still whole: 0 of the 4 HCl. New bonds among the surface's own atoms: 1 Zr–O. Formed, and still on the surface: 1 H₂O (1 bonded to an atom of the surface).", "r²SCAN+rVV10": -1.98, "RPBE": -1.06, "rev-vdW-DF2": -1.73, "HSE06": -1.63}, {"member": "Br", "note": "Back bonds broken in the cell: 2. Added atoms that lie beneath a neighbour, other than H on N, O or a halogen: 0. Still whole: 0 of the 4 HBr. New bonds among the surface's own atoms: 1 Zr–O. A structure with no broken back bond, and no added atom beneath a neighbour, is within 0.01 eV for each added atom, which is too near to rank. Formed, and still on the surface: 1 H₂O (1 bonded to an atom of the surface).", "r²SCAN+rVV10": -2.05, "RPBE": -1.08, "rev-vdW-DF2": -1.77, "HSE06": -1.68}], "agreement": {"margin": 0.03, "all methods": {"on_each_member's_sign": {"agree": 3, "disagree": 0}, "on_each_pair's_order": {"agree": 1, "disagree": 0, "too_close_to_tell": 2}}, "RPBE against r²SCAN+rVV10": {"on_each_member's_sign": {"agree": 3, "disagree": 0}, "on_each_pair's_order": {"agree": 1, "disagree": 0, "too_close_to_tell": 2}, "mean_difference": 0.877, "mean_absolute_difference_as_percent_of_the_mean_size": 43.5, "mean_absolute_difference_in_changes_between_members_as_percent_of_their_mean_size": 328.6}, "rev-vdW-DF2 against r²SCAN+rVV10": {"on_each_member's_sign": {"agree": 3, "disagree": 0}, "on_each_pair's_order": {"agree": 2, "disagree": 0, "too_close_to_tell": 1}, "mean_difference": 0.253, "mean_absolute_difference_as_percent_of_the_mean_size": 12.6, "mean_absolute_difference_in_changes_between_members_as_percent_of_their_mean_size": 71.4}, "HSE06 against r²SCAN+rVV10": {"on_each_member's_sign": {"agree": 3, "disagree": 0}, "on_each_pair's_order": {"agree": 2, "disagree": 0, "too_close_to_tell": 1}, "mean_difference": 0.35, "mean_absolute_difference_as_percent_of_the_mean_size": 17.4, "mean_absolute_difference_in_changes_between_members_as_percent_of_their_mean_size": 57.1}}}, {"quantity": "the rise of the vacuum level over the slab's inside, in eV", "methods_and_checks": ["r²SCAN+rVV10, on the lowest structures that a search on learned potentials and DFT's relaxations found. A mean or a change counts from the starting surface. RPBE, rev-vdW-DF2 and HSE06 are single points on the r²SCAN+rVV10 structures and lattice, and of those only rev-vdW-DF2 has dispersion. The cell keeps the untreated lattice, so a modified layer can be strained. Energies have no zero-point, thermal or spin–orbit terms, and none is a barrier. These values haven't been checked against measurements. A rebuilt layer's shift of levels depends on the structure that its search ended in, which all the methods share. In 76 such layers a second search moved it by a mean 22% (0.24 eV) in r²SCAN+rVV10, and by up to 2 eV, with a change of sign. It moved 78 plain overlayers' shifts by a mean 4%, and seven of those by 0.05 to 0.5 eV."], "members": [{"member": "F", "r²SCAN+rVV10": -0.23, "RPBE": -0.18, "rev-vdW-DF2": -0.23, "HSE06": -0.22}, {"member": "Cl", "r²SCAN+rVV10": 0.36, "RPBE": 0.41, "rev-vdW-DF2": 0.32, "HSE06": 0.36}, {"member": "Br", "r²SCAN+rVV10": 0.52, "RPBE": 0.55, "rev-vdW-DF2": 0.44, "HSE06": 0.52}], "agreement": {"margin": 0.03, "all methods": {"on_each_member's_sign": {"agree": 3, "disagree": 0}, "on_each_pair's_order": {"agree": 3, "disagree": 0}}, "RPBE against r²SCAN+rVV10": {"on_each_member's_sign": {"agree": 3, "disagree": 0}, "on_each_pair's_order": {"agree": 3, "disagree": 0}, "mean_difference": 0.0433, "mean_absolute_difference_as_percent_of_the_mean_size": 11.7, "mean_absolute_difference_in_changes_between_members_as_percent_of_their_mean_size": 2.7}, "rev-vdW-DF2 against r²SCAN+rVV10": {"on_each_member's_sign": {"agree": 3, "disagree": 0}, "on_each_pair's_order": {"agree": 3, "disagree": 0}, "mean_difference": -0.04, "mean_absolute_difference_as_percent_of_the_mean_size": 10.8, "mean_absolute_difference_in_changes_between_members_as_percent_of_their_mean_size": 10.7}, "HSE06 against r²SCAN+rVV10": {"on_each_member's_sign": {"agree": 3, "disagree": 0}, "on_each_pair's_order": {"agree": 3, "disagree": 0}, "mean_difference": 0.00333, "mean_absolute_difference_as_percent_of_the_mean_size": 0.9, "mean_absolute_difference_in_changes_between_members_as_percent_of_their_mean_size": 1.3}}}, {"quantity": "the energy to take off H₂O(g), in eV", "methods_and_checks": ["r²SCAN+rVV10. Each value is one local removal from the lowest structure that a search found, with ligands from within 5 Å. What stays behind was only relaxed, so a value is an upper bound, and can jump by several eV between members with the atom that was within reach and how well its hole heals. All the methods share those structures, so their agreement doesn't make such a jump a trend in etching. None has been checked against a measurement. RPBE, rev-vdW-DF2 and HSE06 are single points on the r²SCAN+rVV10 structures and lattice, and of those only rev-vdW-DF2 has dispersion. The cell keeps the untreated lattice, so a modified layer can be strained. Energies have no zero-point, thermal or spin–orbit terms, and none is a barrier."], "members": [{"member": "F", "note": "Bonds cut: 1 Zr–O. It had 2 of its 2 ligands already.", "r²SCAN+rVV10": 1.33, "RPBE": 0.77, "rev-vdW-DF2": 1.2, "HSE06": 1.1}, {"member": "Cl", "note": "Bonds cut: 1 Zr–O. It had 2 of its 2 ligands already.", "r²SCAN+rVV10": 1.34, "RPBE": 0.73, "rev-vdW-DF2": 1.2, "HSE06": 1.05}, {"member": "Br", "note": "Bonds cut: 1 Zr–O. It had 2 of its 2 ligands already.", "r²SCAN+rVV10": 1.35, "RPBE": 0.72, "rev-vdW-DF2": 1.2, "HSE06": 1.05}], "agreement": {"margin": 0.03, "all methods": {"on_each_member's_sign": {"agree": 3, "disagree": 0}, "on_each_pair's_order": {"agree": 0, "disagree": 0, "too_close_to_tell": 3}}, "RPBE against r²SCAN+rVV10": {"on_each_member's_sign": {"agree": 3, "disagree": 0}, "on_each_pair's_order": {"agree": 0, "disagree": 0, "too_close_to_tell": 3}, "mean_difference": -0.6, "mean_absolute_difference_as_percent_of_the_mean_size": 44.8, "mean_absolute_difference_in_changes_between_members_as_percent_of_their_mean_size": null}, "rev-vdW-DF2 against r²SCAN+rVV10": {"on_each_member's_sign": {"agree": 3, "disagree": 0}, "on_each_pair's_order": {"agree": 0, "disagree": 0, "too_close_to_tell": 3}, "mean_difference": -0.14, "mean_absolute_difference_as_percent_of_the_mean_size": 10.4, "mean_absolute_difference_in_changes_between_members_as_percent_of_their_mean_size": null}, "HSE06 against r²SCAN+rVV10": {"on_each_member's_sign": {"agree": 3, "disagree": 0}, "on_each_pair's_order": {"agree": 0, "disagree": 0, "too_close_to_tell": 3}, "mean_difference": -0.273, "mean_absolute_difference_as_percent_of_the_mean_size": 20.4, "mean_absolute_difference_in_changes_between_members_as_percent_of_their_mean_size": null}}}]}